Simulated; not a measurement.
{"property": "nucleation of a metal on a surface: a small cluster, flat against heaped", "metal": "Pt", "atoms": 6, "substrate": "W(110), with half a layer of O in threefold hollows (2×1)", "series": ["Pt clusters on W(110), with half a layer of O in threefold hollows (2×1), by the number of atoms", "Clusters of 6 atoms on W(110), with half a layer of O in threefold hollows (2×1), by the metal", "Clusters of 6 Pt atoms, by the substrate"], "slab": "The slab was cut from the bulk crystal, with 4 atomic layers. The lowest 2 are held at the bulk's places. Its cell has 72 atoms.", "method": "Plane-wave PAW DFT, with a dipole correction, a 3×3 k-mesh and 0.15 eV of Gaussian smearing, from which the energies are extrapolated to none. r²SCAN+rVV10 (cutoff 570 eV) chose the structures. RPBE (510 eV) and PBEsol (510 eV) relaxed those again wherever they give a value, with no wider search. All are on r²SCAN+rVV10's lattice. In the DFT code each final energy had a search for lower electronic states with collinear spins, which doesn't try every magnetic order. There is no spin–orbit, zero-point or thermal term, and no vibrations were calculated. The free atom is in each method's lowest state, which needn't be the real atom's.", "search": "The learned potentials PET-MAD-S v1.6.0 and PET-OMat-S v1.0.0 (with D3) and a third one relaxed 530 random, grown and altered starts, and any that split or came within 4.3 Å of its periodic image was dropped. r²SCAN+rVV10 at 450 eV on a 2×2 k-mesh shifted off Γ began to relax 25 of their low structures, and went on with 10, of which 6 had the full settings. A potential also chose some of the relaxations' steps, but every structure here ends on DFT's own forces (at most 0.06 eV/Å, or 0.08 in the other relaxed methods).", "definitions": "A cluster is heaped if an atom sits on top of others, or stands over 1.2 Å above one and clearly further from the slab, so an upright one counts. Any other is called flat, and can be tilted, puckered or even three-dimensional. Either may be a saddle. One under which a bond of the slab has parted counts apart, as reacted. Reactions, alloying and defects weren't searched for. But for their difference, the energies are of the lower of flat and heaped, and a positive binding is a gain.", "known_errors": "This method missed our own marks against measurements. In r²SCAN+rVV10, dimers' binding on metals had a median error of 47% (0.09 eV; always guessing the measured median gives 34%), too strong in 6 of 14, with the right sign in 10 of 11 changes over 0.1 eV. Lone atoms' binding, nearly all on metals, had a median error of 26% (0.53 eV; always guessing the measured median gives 15%), too strong in 21 of 26, with the right sign in 48 of 62 changes over 0.1 eV. Whether the flat cluster of six is the lower gave the observed wetting in 50 of 59 pairs, and wrongly said 'wets' in 9 and 'does not wet' in 0, while guessing that metals alone are wetted gets 50. No nitride, silica or passivated face was among these. A search of twice the effort from another seed, on 25 random pairs of this sort, ended over 0.1 eV lower for 8 of 129 structures and as much higher for 1 (by at most 1.2 eV, or 11% of that one's binding against free atoms). It found 6 forms that the first hadn't, and missed 3. With a denser mesh (and a metal one layer thicker) or a wider sheet, the binding per atom of 12 clusters of four against free atoms moved by at most 0.09 eV (2%). Heaped less flat moved by at most 0.11 eV (10% of its mean size), but for one case whose new search missed the lowest heap, by 2.0 eV.", "doubts": ["Some of these results are doubtful; see the notes after them."], "note": "Its flat form's atoms differ in height by 1.1 Å, so that form isn't a level layer.", "energies_eV": {"heaped less flat, for the whole cluster (positive if flat is lower)": {"r²SCAN+rVV10": 0.02, "RPBE": -0.15, "PBEsol": -0.04}, "binding per atom, against lone adatoms": {"r²SCAN+rVV10": -0.4, "RPBE": -0.44, "PBEsol": -0.38}, "binding of the last atom, against a lone adatom": {"r²SCAN+rVV10": -0.14, "RPBE": -0.37, "PBEsol": -0.09}, "energy per atom over the bulk metal": {"r²SCAN+rVV10": 0.71, "RPBE": 0.56, "PBEsol": 0.77}, "binding per atom, against free atoms": {"r²SCAN+rVV10": 5.4, "RPBE": 4.27, "PBEsol": 5.64}, "binding against two clusters, of 4 and 2 atoms": {"r²SCAN+rVV10": -1.24, "RPBE": -1.62, "PBEsol": -1.38}, "binding against two clusters, of 3 and 3 atoms": {"r²SCAN+rVV10": -3.46, "RPBE": -3.35, "PBEsol": -3.48}}, "agreement_on_the_sign": {"heaped less flat, for the whole cluster (positive if flat is lower)": "too close to tell, as a value is within 0.05 eV of zero", "binding per atom, against lone adatoms": "all 3 methods agree"}, "reacted_over_the_lowest_intact_in_r²SCAN+rVV10_eV": -4.63, "structures_in_r²SCAN+rVV10": {"surface_cell_ang": [[10.95, 0.0], [-3.65, 10.32]], "flat": {"shape": "three-dimensional", "raised_atoms": 0, "distances_between_neighbours_ang": [2.73, 2.74, 2.74, 2.83, 2.87], "each_atom's_nearest_in_the_slab_ang": ["W 2.56, W 2.60, W 2.66, O 2.91", "O 1.96", "W 2.58, W 2.62, W 2.74, O 2.79", "W 2.61, W 2.62, W 2.79, O 2.91", "W 2.58, W 2.59, W 2.59, O 2.80, O 2.92", "W 2.57, W 2.58, W 2.59, O 2.83"], "heights_over_the_clean_slab's_highest_atom_but_H_ang": [0.87, 1.89, 0.9, 0.96, 0.78, 0.79], "largest_move_of_a_slab_atom_but_H_ang": 0.14, "bader_charge_e": -2.36, "atoms'_Hirshfeld_moments_muB": [0.0, 0.0, 0.0, 0.0, 0.0, 0.0], "moment_of_the_cell_muB": 0.0, "work_function_eV": 4.46, "binding_within_the_cluster_lifted_off_and_frozen_eV": 11.44, "binding_of_that_frozen_cluster_to_the_slab_eV": 20.99, "distance_to_its_periodic_image_ang": 5.4, "atoms_from_its_middle_ang": ["Pt -0.82 -3.87 -0.16", "Pt 0.88 -0.93 0.86", "Pt 2.62 1.06 -0.13", "Pt -1.67 -1.27 -0.07", "Pt -2.79 1.22 -0.25", "Pt 1.78 3.80 -0.24"], "nearest_slab_atoms_ang": ["O 1.07 -1.48 -1.01", "W -0.50 -2.31 -2.17", "W 3.20 2.83 -2.15", "W -4.11 0.12 -2.17", "W 1.40 0.18 -2.23", "W 2.27 5.42 -2.19", "W 0.47 2.75 -2.21", "W -1.40 0.22 -2.20", "W -2.32 2.86 -2.21", "W 0.47 -4.93 -2.15", "W 4.07 0.24 -2.17", "W -2.22 -5.02 -2.11", "O 0.01 1.13 -1.09", "W -3.17 -2.43 -2.13", "O -5.48 1.06 -1.00", "O -0.94 3.70 -1.03", "O 1.96 -4.04 -1.01", "O -3.66 -4.07 -0.98", "O 4.68 3.66 -0.96", "O -4.66 -1.56 -1.01", "W -4.95 2.72 -2.16", "W -0.36 5.32 -2.18"]}, "heaped": {"shape": "three-dimensional", "raised_atoms": 1, "distances_between_neighbours_ang": [2.51, 2.57, 2.58, 2.62, 2.71, 2.74, 2.84], "each_atom's_nearest_in_the_slab_ang": ["W 2.57, W 2.60, W 2.62, O 2.83", "W 2.58, W 2.62, W 2.62, O 2.79", "O 2.14", "W 2.56, W 2.59, W 2.74, O 2.87", "W 2.53, W 2.64, W 2.67, O 2.77", "O 3.42"], "heights_over_the_clean_slab's_highest_atom_but_H_ang": [0.86, 0.84, 2.01, 0.89, 0.81, 2.89], "largest_move_of_a_slab_atom_but_H_ang": 0.16, "bader_charge_e": -1.99, "atoms'_Hirshfeld_moments_muB": [0.0, 0.0, 0.7, 0.0, 0.0, 0.1], "moment_of_the_cell_muB": 1.0, "work_function_eV": 5.15, "binding_within_the_cluster_lifted_off_and_frozen_eV": 15.57, "binding_of_that_frozen_cluster_to_the_slab_eV": 16.83, "distance_to_its_periodic_image_ang": 5.4, "atoms_from_its_middle_ang": ["Pt 2.59 -0.13 -0.53", "Pt 1.57 2.41 -0.54", "Pt -0.70 -0.42 0.62", "Pt -1.82 -2.63 -0.49", "Pt -2.94 -0.02 -0.57", "Pt 1.31 0.80 1.51"], "nearest_slab_atoms_ang": ["O -0.10 -0.27 -1.42", "W -2.45 1.46 -2.57", "W -1.55 -1.14 -2.56", "W 3.06 1.47 -2.48", "W 0.34 1.39 -2.57", "W -0.60 -3.71 -2.50", "W 1.31 -1.23 -2.51", "W 3.96 -1.14 -2.52", "W 2.16 4.05 -2.51", "W -4.21 -1.26 -2.53", "W -3.26 -3.83 -2.48", "O -5.58 -0.31 -1.36", "O -1.08 2.33 -1.41", "O 0.90 -2.90 -1.37", "O -4.75 -2.93 -1.38", "O 4.60 2.33 -1.34", "W -5.07 1.34 -2.52", "W -0.48 3.95 -2.52", "O 3.60 4.86 -1.32"]}, "reacted": {"shape": "planar", "distances_between_neighbours_ang": [2.61, 2.63, 2.76, 2.77, 2.8, 2.8, 2.81, 3.04], "each_atom's_nearest_in_the_slab_ang": ["W 2.54, W 2.64, W 2.65", "W 2.60, W 2.69, W 2.79", "W 2.52, W 2.61, W 2.79", "W 2.66, W 2.67, W 2.69", "W 2.57, W 2.60, W 2.64, O 2.89, O 2.92", "W 2.52, W 2.66, W 2.68, O 2.69"], "heights_over_the_clean_slab's_highest_atom_but_H_ang": [0.79, 0.96, 0.86, 0.94, 0.85, 0.73], "slab_bonds_parted": {"O–W": 5}, "largest_move_of_a_slab_atom_but_H_ang": 4.33, "bader_charge_e": -2.94, "atoms'_Hirshfeld_moments_muB": [0.0, 0.0, 0.0, 0.0, 0.0, 0.0], "moment_of_the_cell_muB": 0.0, "work_function_eV": 4.66, "distance_to_its_periodic_image_ang": 5.4, "atoms_from_its_middle_ang": ["Pt 0.93 2.16 -0.07", "Pt -0.67 -0.42 0.10", "Pt -3.30 -0.36 0.01", "Pt 1.94 -0.45 0.09", "Pt 2.98 -3.00 -0.01", "Pt -1.88 2.06 -0.12"], "nearest_slab_atoms_ang": ["W -3.03 1.00 -2.10", "W -0.27 1.04 -2.01", "W 3.36 -1.40 -1.99", "W 4.35 -4.01 -1.98", "W -2.12 -1.60 -1.97", "W 1.65 3.80 -2.00", "W 1.64 -4.10 -2.00", "W 2.49 1.17 -1.96", "W 0.64 -1.57 -1.94", "W -0.99 3.70 -2.03", "O -2.35 4.62 -0.83", "W -4.81 -1.54 -2.02", "O 0.23 -3.26 -0.83", "O 5.79 -3.15 -0.80", "O -6.13 -0.58 -0.82", "W -3.75 3.56 -1.99", "O -2.45 -3.24 -0.78", "O 4.02 1.98 -0.81", "O 3.10 4.59 -0.79"]}}, "lone_adatom": {"binding_against_the_free_atom_eV": {"r²SCAN+rVV10": 5.81, "RPBE": 4.71, "PBEsol": 6.02}, "in_r²SCAN+rVV10": {"each_atom's_nearest_in_the_slab_ang": ["W 2.53, W 2.61, W 2.62, O 2.91"], "heights_over_the_clean_slab's_highest_atom_but_H_ang": [0.8], "largest_move_of_a_slab_atom_but_H_ang": 0.12, "bader_charge_e": -0.57, "atoms'_Hirshfeld_moments_muB": [0.0], "moment_of_the_cell_muB": 0.0, "work_function_eV": 4.88}}, "free_atom's_unpaired_electrons": {"r²SCAN+rVV10": 2.0, "RPBE": 2.0, "PBEsol": 2.0}, "bulk_metal_cohesive_energy_eV": {"r²SCAN+rVV10": 6.11, "RPBE": 4.83, "PBEsol": 6.41}, "clean_slab_in_r²SCAN+rVV10": {"work_function_eV": 5.13}, "other_runs": "Those of the lone adatom, the clean slab and the other references are in this pair's record of two atoms, and each smaller cluster's in its own.", "notes_on_the_results": {"doubts": ["With 4, 5 and 6 Pt a learned potential gave a lower structure that came too near its periodic image, such as an endless chain, so a larger cell may hold a lower and longer shape.", "With 2, 3, 4, 5 and 6 Pt a reacted structure lies lower in r²SCAN+rVV10, so the intact ones that the energies use are only metastable.", "The program questioned the state or energy of the free atom in PBEsol (fractionally_occupied_shell)."]}, "run_times": ["relaxations with a learned potential, and not DFT, 5 runs (78 atoms): 1 to 26 s each on one shared H100.", "search for a cluster's structures on the learned potential PET-MAD-S v1.6.0 (78 atoms): 774 s on 8 vCPUs (AMD EPYC).", "search for a cluster's structures on the learned potential PET-OMat-S v1.0.0 (78 atoms): 375 s on 8 vCPUs (Intel Xeon).", "r²SCAN+rVV10 points of a first look at a cluster, in the DFT code, 12 runs (78 atoms): 10 to 17 s each on one H100.", "r²SCAN+rVV10 points of a first look at a cluster (first steps chosen on PET-MAD-S v1.6.0, corrected to them), in the DFT code, 7 runs (78 atoms): 18 to 21 s each on one H100.", "r²SCAN+rVV10 points of a first look at a cluster (first steps chosen on PET-OMat-S v1.0.0, corrected to them), in the DFT code, 6 runs (78 atoms): 16 to 21 s each on one H100.", "r²SCAN+rVV10 points that relax a cluster (first steps chosen on PET-OMat-S v1.0.0, corrected to them), in the DFT code, 2 runs (78 atoms): 22 to 41 s each on one H100.", "r²SCAN+rVV10 points that relax a cluster (first steps chosen on PET-MAD-S v1.6.0, corrected to them), in the DFT code, 3 runs (78 atoms): 15 to 34 s each on one H100.", "r²SCAN+rVV10 points that relax a cluster, with the search for lower states, in the DFT code, 5 runs (78 atoms): 60 to 153 s each on one H100.", "r²SCAN+rVV10 points that relax a cluster, with the search for lower states (first steps chosen on PET-OMat-S v1.0.0, corrected to them), in the DFT code (78 atoms): 82 s on one H100.", "RPBE points that relax a cluster, with the search for lower states, in the DFT code, 2 runs (78 atoms): 39 to 58 s each on one H100.", "PBEsol points that relax a cluster, with the search for lower states, in the DFT code, 2 runs (78 atoms): 33 to 70 s each on one H100.", "r²SCAN+rVV10 single points of a cluster lifted off its slab, with the search for lower states, in the DFT code, 2 runs (6 atoms): 21 to 65 s each on one H100."]}